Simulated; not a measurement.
{"series": "Light impurities in TaC, at Ta vacancies", "what_changes": "the guest", "about": "These values are gathered from the members' own records, and the series may have further members that aren't given here. A pair of members is compared in the methods that have both. The methods disagree on it if two put it in opposite orders, each by more than any stated margin, and it's otherwise too close to tell if one is within that margin. Signs are counted likewise. A percentage is null where the mean size is within the margin. Agreement between methods doesn't show that they're right.", "quantities": [{"quantity": "the static solution energy from the guest's element, with the removed atom going to its own pure element, in eV", "methods_and_checks": ["Calculated in VASP, in an ideal crystal, at r²SCAN's structures, which began from learned potentials' searches. The other methods are single points. We found no sound measurement for this sort of guest and host, so these values are unchecked."], "members": [{"member": "H", "note": "The guest's element is taken as H₂ gas.", "r²SCAN": 3.69, "r²SCAN+rVV10": 3.86, "PBEsol": 4.28, "RPBE": 3.8}, {"member": "He", "note": "The guest's element is taken as He gas.", "r²SCAN": 4.33, "r²SCAN+rVV10": 4.47, "PBEsol": 5.01, "RPBE": 4.51}, {"member": "B", "note": "The guest's element is taken as α-rhombohedral B.", "r²SCAN": 4.15, "r²SCAN+rVV10": 4.27, "PBEsol": 4.42, "RPBE": 3.99}, {"member": "N", "note": "The guest's element is taken as N₂ gas. That vacancy isn't a plain one: with the guest a host atom leaves its site.", "r²SCAN": 4.6, "r²SCAN+rVV10": 4.59, "PBEsol": 4.49, "RPBE": 4.75}, {"member": "O", "note": "The guest's element is taken as O₂ gas. That vacancy isn't a plain one: with the guest a host atom leaves its site.", "r²SCAN": 2.54, "r²SCAN+rVV10": 2.57, "PBEsol": 2.69, "RPBE": 2.81}, {"member": "F", "note": "The guest's element is taken as F₂ gas. That vacancy isn't a plain one: with the guest a host atom leaves its site.", "r²SCAN": 3.09, "r²SCAN+rVV10": 3.2, "PBEsol": 3.49, "RPBE": 3.36}, {"member": "P", "note": "The guest's element is taken as P₂ gas, which is not its standard state. Its own record lists a doubt.", "r²SCAN": 3.68, "r²SCAN+rVV10": 3.54, "PBEsol": 3.27, "RPBE": 3.73}, {"member": "S", "note": "The guest's element is taken as S₂ gas, which is not its standard state. That vacancy isn't a plain one: with the guest a host atom leaves its site. Its own record lists a doubt.", "r²SCAN": 5.61, "r²SCAN+rVV10": 5.53, "PBEsol": 5.3, "RPBE": 5.61}, {"member": "Cl", "note": "The guest's element is taken as Cl₂ gas. That vacancy isn't a plain one: with the guest a host atom leaves its site. Its own record lists a doubt.", "r²SCAN": 7.06, "r²SCAN+rVV10": 7.01, "PBEsol": 7.01, "RPBE": 7.25}, {"member": "Ar", "note": "The guest's element is taken as Ar gas. Its own record lists a doubt.", "r²SCAN": 11.53, "r²SCAN+rVV10": 11.45, "PBEsol": 11.7, "RPBE": 11.67}, {"member": "Br", "note": "The guest's element is taken as Br₂ gas, which is not its standard state. That vacancy isn't a plain one: with the guest a host atom leaves its site. Its own record lists a doubt.", "r²SCAN": 8.94, "r²SCAN+rVV10": 8.86, "PBEsol": 8.63, "RPBE": 8.98}, {"member": "I", "note": "The guest's element is taken as I₂ gas, which is not its standard state. Its own record lists a doubt.", "r²SCAN": 10.33, "r²SCAN+rVV10": 10.07, "PBEsol": 9.34, "RPBE": 10.04}], "agreement": {"margin": 0.03, "all methods": {"on_each_member's_sign": {"agree": 12, "disagree": 0}, "on_each_pair's_order": {"agree": 63, "disagree": 2, "too_close_to_tell": 1}}, "r²SCAN+rVV10 against r²SCAN": {"on_each_member's_sign": {"agree": 12, "disagree": 0}, "on_each_pair's_order": {"agree": 65, "disagree": 0, "too_close_to_tell": 1}, "mean_difference": -0.0108, "mean_absolute_difference_as_percent_of_the_mean_size": 1.8, "mean_absolute_difference_in_changes_between_members_as_percent_of_their_mean_size": 4.5}, "PBEsol against r²SCAN": {"on_each_member's_sign": {"agree": 12, "disagree": 0}, "on_each_pair's_order": {"agree": 63, "disagree": 2, "too_close_to_tell": 1}, "mean_difference": 0.00667, "mean_absolute_difference_as_percent_of_the_mean_size": 6.4, "mean_absolute_difference_in_changes_between_members_as_percent_of_their_mean_size": 16.3}, "RPBE against r²SCAN": {"on_each_member's_sign": {"agree": 12, "disagree": 0}, "on_each_pair's_order": {"agree": 65, "disagree": 0, "too_close_to_tell": 1}, "mean_difference": 0.0792, "mean_absolute_difference_as_percent_of_the_mean_size": 2.7, "mean_absolute_difference_in_changes_between_members_as_percent_of_their_mean_size": 5.6}}}, {"quantity": "the static binding energy of an interstitial guest to the vacancy, positive where they attract, in eV", "methods_and_checks": ["Calculated in VASP, in an ideal crystal, at r²SCAN's structures, which began from learned potentials' searches. The other methods are single points. We found no sound measurement for this sort of guest and host, so these values are unchecked."], "members": [{"member": "H", "r²SCAN": 1.82, "r²SCAN+rVV10": 1.85, "PBEsol": 1.89, "RPBE": 1.8}, {"member": "He", "r²SCAN": 4.96, "r²SCAN+rVV10": 5.02, "PBEsol": 5.02, "RPBE": 4.9}, {"member": "B", "r²SCAN": 3.18, "r²SCAN+rVV10": 3.29, "PBEsol": 3.39, "RPBE": 3.08}, {"member": "N", "note": "That vacancy isn't a plain one: with the guest a host atom leaves its site.", "r²SCAN": 2.65, "r²SCAN+rVV10": 2.79, "PBEsol": 3.53, "RPBE": 2.85}, {"member": "O", "note": "That vacancy isn't a plain one: with the guest a host atom leaves its site.", "r²SCAN": 2.81, "r²SCAN+rVV10": 2.91, "PBEsol": 3.58, "RPBE": 3.03}, {"member": "F", "note": "That vacancy isn't a plain one: with the guest a host atom leaves its site.", "r²SCAN": 2.82, "r²SCAN+rVV10": 2.93, "PBEsol": 3.52, "RPBE": 3.03}, {"member": "P", "note": "Its own record lists a doubt.", "r²SCAN": 5.86, "r²SCAN+rVV10": 6.09, "PBEsol": 6.69, "RPBE": 5.84}, {"member": "S", "note": "That vacancy isn't a plain one: with the guest a host atom leaves its site. Its own record lists a doubt.", "r²SCAN": 4.12, "r²SCAN+rVV10": 4.29, "PBEsol": 5.07, "RPBE": 4.27}, {"member": "Cl", "note": "That vacancy isn't a plain one: with the guest a host atom leaves its site. Its own record lists a doubt.", "r²SCAN": 4.39, "r²SCAN+rVV10": 4.56, "PBEsol": 5.35, "RPBE": 4.54}, {"member": "Ar", "note": "Its own record lists a doubt.", "r²SCAN": 6.01, "r²SCAN+rVV10": 6.23, "PBEsol": 6.35, "RPBE": 6.05}, {"member": "Br", "note": "That vacancy isn't a plain one: with the guest a host atom leaves its site. Its own record lists a doubt.", "r²SCAN": 4.85, "r²SCAN+rVV10": 5.03, "PBEsol": 5.85, "RPBE": 5.0}, {"member": "I", "note": "Its own record lists a doubt.", "r²SCAN": 7.24, "r²SCAN+rVV10": 7.56, "PBEsol": 8.57, "RPBE": 7.32}], "agreement": {"margin": 0.03, "all methods": {"on_each_member's_sign": {"agree": 12, "disagree": 0}, "on_each_pair's_order": {"agree": 57, "disagree": 7, "too_close_to_tell": 2}}, "r²SCAN+rVV10 against r²SCAN": {"on_each_member's_sign": {"agree": 12, "disagree": 0}, "on_each_pair's_order": {"agree": 64, "disagree": 0, "too_close_to_tell": 2}, "mean_difference": 0.153, "mean_absolute_difference_as_percent_of_the_mean_size": 3.6, "mean_absolute_difference_in_changes_between_members_as_percent_of_their_mean_size": 4.8}, "PBEsol against r²SCAN": {"on_each_member's_sign": {"agree": 12, "disagree": 0}, "on_each_pair's_order": {"agree": 57, "disagree": 7, "too_close_to_tell": 2}, "mean_difference": 0.675, "mean_absolute_difference_as_percent_of_the_mean_size": 16.0, "mean_absolute_difference_in_changes_between_members_as_percent_of_their_mean_size": 24.6}, "RPBE against r²SCAN": {"on_each_member's_sign": {"agree": 12, "disagree": 0}, "on_each_pair's_order": {"agree": 64, "disagree": 1, "too_close_to_tell": 1}, "mean_difference": 0.0833, "mean_absolute_difference_as_percent_of_the_mean_size": 2.8, "mean_absolute_difference_in_changes_between_members_as_percent_of_their_mean_size": 6.9}}}]}